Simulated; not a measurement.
{"formula": "ZnNi2Se3", "space_group": "P-3m1", "property": "Bader charges", "method": {"name": "r²SCAN, with Bader's analysis of the density", "program": "our DFT code", "known_error": "In our tests on over 100 crystals, our DFT code's and VASP's mean charges of an element differed by 0.01 e in the median, and by about 0.3 e at most, in perchlorates, where our DFT code's match a calculation with all the electrons."}, "notes": ["Sites are numbered by element in the order of the structure's list, and are given only where an element's atoms differ by 0.05 e or more.", "A Bader charge is not an oxidation state: in a salt it's usually smaller, and in an alloy it also counts how the atoms share the space.", "Our own script averages the atoms' charges, and gives any maximum of the density on a bond between two like atoms of a non-metal or metalloid to those atoms.", "Electrons between the atoms, as in an electride, count as an atom's unless the density has a maximum there."], "values": {"mean_charges_e": {"Zn": 0.54, "Ni": 0.33, "Se": -0.4}, "charges_of_unlike_sites_e": {"Ni1": 0.5, "Ni2": 0.27}, "mean_basin_volumes_Å3": {"Zn": 15.5, "Ni": 11.8, "Se": 21.9}}, "structure": {"cell": {"a": 6.998, "c": 4.944}, "sites": [["Zn", "2d", "1/3", "2/3", 0.3425], ["Ni", "1a", 0, 0, 0], ["Ni", "3e", 0.5, 0, 0], ["Se", "6i", 0.1746, 0.8254, 0.7578]], "relaxed_in": "r²SCAN", "starting_structure": "a guess, made by putting other elements into a structure that a learned potential had relaxed, and scaling its cell"}, "ground_state": {"method": "r²SCAN", "program": "our DFT code", "energy_above_hull_meV_per_atom": 194, "magnetic_order": "none"}, "run_times": {"this_property": ["Our DFT code, r²SCAN single point with Bader charges (12 atoms, 480 k-points): 45 s on 4 vCPUs (Intel Xeon)."]}}